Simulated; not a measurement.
{"formula": "La6GeSb2S3", "space_group": "C2/m", "property": "plasma frequency and Fermi velocity", "method": {"name": "r²SCAN+rVV10", "program": "The DFT code and BoltzTraP2 26.3.1", "known_error": "In our tests on 28 metals, its plasma frequencies missed the measured ones by 13% in the median and were mostly too high, most of all in the magnets Fe and FeSn, at 1.7 and 2.6 times the measured."}, "notes": ["BoltzTraP2 interpolated the bands from 457 irreducible k-points. The sums over the Fermi surface are at 300 K, without spin–orbit coupling. The plasma frequency is Drude's, unscreened. All electrons are taken to have one mean free path λ, which isn't calculated. Correlations that make electrons heavier are left out."], "structure": {"cell": {"a": 18.925, "b": 4.383, "c": 8.688, "beta": 102.15}, "sites": [["La", "4i", 0.1649, 0, 0.0699], ["La", "4i", 0.1611, 0, 0.5944], ["La", "4i", 0.5036, 0, 0.7557], ["Ge", "2a", 0, 0, 0], ["Sb", "4i", 0.3325, 0, 0.6651], ["S", "2c", 0, 0, 0.5], ["S", "4i", 0.3326, 0, 0.166]], "relaxed_in": "r²SCAN+rVV10", "starting_structure": "a guess, made by putting other elements into a known structure and scaling its cell"}, "values": {"plasma_frequency_eV": 3.2, "rms_fermi_velocity_1e5_m_per_s": 5.66, "resistivity_times_mean_free_path_1e-16_ohm_m2": 28.2, "lowest_plasma_frequency_eV": 3.13, "highest_plasma_frequency_eV": 3.29, "resistivity_times_mean_free_path_along_best_axis_1e-16_ohm_m2": 27.3, "resistivity_times_mean_free_path_along_worst_axis_1e-16_ohm_m2": 29.3}, "ground_state": {"method": "r²SCAN+rVV10", "program": "dft", "energy_above_hull_meV_per_atom": 52, "magnetic_order": "none"}, "notes_on_the_results": {"notes": ["The plasma frequency is 3.29 eV at 7° from a, 3.19 along b and 3.13 at 7° from the normal to the ab plane, with a root mean square of 3.20. On their own k-mesh, these sums have 0.36 states per eV and atom at the Fermi level.", "The resistivity times λ is 27.3 × 10⁻¹⁶ Ω m² along b, 28.1 at 3° from the normal to the bc plane and 29.3 at 3° from c, with a harmonic mean of 28.2."]}, "run_times": {"this_property": ["r²SCAN+rVV10 single point with band energies, 5 runs (12 atoms, 150 k-points): from 18 s (bands at 69 k-points) to 48 s (bands at 320 k-points) on 16 vCPUs, summing to 3.0 min.", "BoltzTraP2, band interpolation and Boltzmann transport, 3 runs (12 atoms, 4 bands): from 3 s (69 irreducible k-points) to 3 s (457 irreducible k-points) on 4 vCPUs (AMD EPYC), summing to 9 s.", "Together these used 49 vCPU-minutes."]}}